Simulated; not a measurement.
{"formula": "GeNb4Se8", "space_group": "P6_3/mmc", "property": "orbital make-up of the electronic states", "method": {"name": "r²SCAN, with Löwdin's projections of the states", "program": "our DFT code", "known_error": "In our tests on 61 crystals, our DFT code and VASP agreed within 0.05 eV on a centre and 1 point on a share nine times in ten, but another choice of orbitals often changes a share by 10 to 60% of itself, and typically moves a centre by 0.1 eV, or by 0.3 for an early metal's d and 0.7 for a metal's p."}, "notes": ["Our DFT code projects the states on free atoms' orbitals, made orthogonal by Löwdin's method, and our own script averages over energy, so counts and shares are approximate.", "A shell's centre is the mean energy of the middle 80% of its filled states, over all its element's atoms, and its marks are the means around their 10% and 90% points. Its count includes its share of the bonds, so a formally empty shell has one too.", "Energies are from the Fermi level, and states are counted down to −17 eV. A shell may have gaps between its marks, so its centre is a mean and needn't be a level. Weight in a distant band can pull a mark far out, and the centre too.", "Densities of states are of both spins, and are converged to about 5%, except beside narrow peaks and in dips. Those at the Fermi level are averaged over about 0.1 eV, so beside a steep edge they take in its tail.", "The rest of the states lies in shells that aren't named, such as most elements' outer s, or in no orbital, as between the atoms. Most metals' empty p shells aren't projected on, so their neighbours' counts and shares take in part of that weight.", "These states are calculated without spin–orbit coupling, which would split Se 4p."], "caution": "The crystal's structure or ground state is in some doubt; see the notes after the results.", "values": {"filled_shells": {"Ge 4s": {"electrons_per_atom": 1.9, "centre_eV": -7.02, "lower_mark_eV": -10.9, "upper_mark_eV": -1.3}, "Ge 4p": {"electrons_per_atom": 1.9, "centre_eV": null, "lower_mark_eV": null, "upper_mark_eV": -1.8}, "Nb 4d": {"electrons_per_atom": 4.1, "centre_eV": -2.58, "lower_mark_eV": null, "upper_mark_eV": -0.3}, "Se 4p": {"electrons_per_atom": 4.3, "centre_eV": -3.21, "lower_mark_eV": -5.2, "upper_mark_eV": -1.4}}, "states_at_the_fermi_level_per_eV_per_atom": 0.35, "mean_states_per_eV_per_atom_in_ranges_from_the_fermi_level": {"−1.5 to 0 eV": 0.44, "−0.3 to 0 eV": 0.45, "0 to 0.3 eV": 0.37, "0 to 1.5 eV": 0.13}, "shares_at_the_fermi_level_percent": {"Nb 4d": 74, "Se 4p": 20, "Ge 4p": 2, "the rest": 5}, "states_at_the_fermi_level_per_eV_per_atom_of_its_element": {"Ge 4s": 0.011, "Ge 4p": 0.089, "Nb 4d": 0.85, "Se 4p": 0.11}}, "structure": {"cell": {"a": 6.989, "c": 14.051}, "sites": [["Ge", "2a", 0, 0, 0], ["Nb", "2b", 0, 0, 0.25], ["Nb", "6h", 0.4907, 0.9814, 0.25], ["Se", "4f", "1/3", "2/3", 0.1269], ["Se", "12k", 0.1686, 0.3372, 0.6335]], "relaxed_in": "r²SCAN", "starting_structure": "a guess, made by putting other elements into another crystal's structure, and relaxing or resizing it with learned potentials"}, "ground_state": {"method": "r²SCAN", "program": "our DFT code", "energy_above_hull_meV_per_atom": 15, "magnetic_order": "none"}, "notes_on_the_results": {"notes": ["Part of Ge 4p lies far down, among the s bands, which pull its lower mark down to −13.1 eV, and can pull its centre too, which comes out at −4.96 eV, so neither is given as a value.", "Part of Nb 4d lies far down, among the s bands, which pull its lower mark down to −7.9 eV, so that isn't given as a value.", "Within 1.5 eV of the Fermi level the density of states, per eV and atom and averaged over about 0.1 eV, is highest (1.11) at −0.40 eV. It stays above half of that from −0.58 to −0.28 eV. Unaveraged, it is under 0.002, as in a gap or a very light band, from about +0.74 to +1.24 eV.", "The remaining notes are on the crystal's structure and ground state.", "Learned potentials relaxed some other structures of this formula and put them higher, and DFT didn't calculate them, so one may still be lower."]}, "run_times": {"this_property": ["Our DFT code, r²SCAN single point with density of states (26 atoms, 108 k-points, 605-point k-mesh for the density of states): 50 s on 16 vCPUs (AMD EPYC)."]}}